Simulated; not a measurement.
{"formula": "La2RuPt", "space_group": "P4/mmm", "property": "orbital make-up of the electronic states", "method": {"name": "r²SCAN, with Löwdin's projections of the states", "program": "our DFT code", "known_error": "In our tests on 61 crystals, our DFT code and VASP agreed within 0.05 eV on a centre and 1 point on a share nine times in ten, but another choice of orbitals often changes a share by 10 to 60% of itself, and typically moves a centre by 0.1 eV, or by 0.3 for an early metal's d and 0.7 for a metal's p."}, "notes": ["Our DFT code projects the states on free atoms' orbitals, made orthogonal by Löwdin's method, and our own script averages over energy, so counts and shares are approximate.", "A shell's centre is the mean energy of the middle 80% of its filled states, over all its element's atoms, and its marks are the means around their 10% and 90% points. Its count includes its share of the bonds, so a formally empty shell has one too.", "Energies are from the Fermi level, and states are counted down to −12 eV, or −17 for La 5d. A shell may have gaps between its marks, so its centre is a mean and needn't be a level. Weight in a distant band can pull a mark far out, and the centre too.", "Densities of states are of both spins, and are converged to about 5%, except beside narrow peaks and in dips. Those at the Fermi level are averaged over about 0.1 eV, so beside a steep edge they take in its tail.", "The rest of the states lies in shells that aren't named, such as most elements' outer s, or in no orbital, as between the atoms. Most metals' empty p shells aren't projected on, so their neighbours' counts and shares take in part of that weight.", "The d shell of La is wide enough to take in part of the neighbours' states, so its weight in the filled states and at the Fermi level can be too high.", "The f shell of La is empty in the free atom, so its count is mixed in from other states, and its weight in the filled states and at the Fermi level depends much on the projection.", "These states are calculated without spin–orbit coupling, which would split Pt 5d."], "values": {"filled_shells": {"La 5d": {"electrons_per_atom": 2.1, "centre_eV": -2.48, "lower_mark_eV": -4.2, "upper_mark_eV": -0.8}, "La 4f": {"electrons_per_atom": 0.2, "centre_eV": -1.81, "lower_mark_eV": -3.5, "upper_mark_eV": -0.6}, "Ru 4d": {"electrons_per_atom": 7.4, "centre_eV": -1.53, "lower_mark_eV": -2.7, "upper_mark_eV": -0.9}, "Pt 5d": {"electrons_per_atom": 9.0, "centre_eV": -3.11, "lower_mark_eV": -3.8, "upper_mark_eV": -1.7}}, "states_at_the_fermi_level_per_eV_per_atom": 0.27, "mean_states_per_eV_per_atom_in_ranges_from_the_fermi_level": {"−1.5 to 0 eV": 1.08, "−0.3 to 0 eV": 0.29, "0 to 0.3 eV": 0.21, "0 to 1.5 eV": 0.72}, "shares_at_the_fermi_level_percent": {"La 5d": 39, "Ru 4d": 27, "Pt 5d": 5, "La 4f": 5, "the rest": 24}, "states_at_the_fermi_level_per_eV_per_atom_of_its_element": {"La 5d": 0.21, "La 4f": 0.029, "Ru 4d": 0.29, "Pt 5d": 0.059}}, "structure": {"cell": {"a": 3.571, "c": 7.333}, "sites": [["La", "2g", 0, 0, 0.2431], ["Ru", "1c", 0.5, 0.5, 0], ["Pt", "1d", 0.5, 0.5, 0.5]], "relaxed_in": "r²SCAN", "starting_structure": "a guess, made by putting other elements into a known structure and scaling its cell"}, "ground_state": {"method": "r²SCAN", "program": "our DFT code", "energy_above_hull_meV_per_atom": 109, "magnetic_order": "none"}, "notes_on_the_results": {"notes": ["Within 1.5 eV of the Fermi level the density of states, per eV and atom and averaged over about 0.1 eV, is highest (2.69) at the lower end of that range. Within 1.5 eV of the Fermi level it is lowest (0.20) at +0.20 eV."]}, "run_times": {"this_property": ["Our DFT code, r²SCAN single point with density of states (4 atoms, 500 k-points, 2,916-point k-mesh for the density of states): 24 s on 4 vCPUs (AMD EPYC)."]}}